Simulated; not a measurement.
{"formula": "Na2MgSn2Se6", "space_group": "C2/m", "property": "orbital make-up of the electronic states", "method": {"name": "r²SCAN+rVV10, with Löwdin's projections of the states", "program": "our DFT code", "known_error": "In our tests on 61 crystals, our DFT code and VASP agreed within 0.05 eV on a centre and 1 point on a share nine times in ten, but another choice of orbitals often changes a share by 10 to 60% of itself, and typically moves a centre by 0.1 eV, or by 0.3 for an early metal's d and 0.7 for a metal's p."}, "notes": ["Our DFT code projects the states on free atoms' orbitals, made orthogonal by Löwdin's method, and our own script averages over energy, so counts and shares are approximate.", "A shell's centre is the mean energy of the middle 80% of its filled states, over all its element's atoms, and its marks are the means around their 10% and 90% points. Its count includes its share of the bonds, so a formally empty shell has one too.", "Energies are from the valence-band top, and states are counted down to −17 eV. A shell may have gaps between its marks, so its centre is a mean and needn't be a level. Weight in a distant band can pull a mark far out, and the centre too.", "The shares of the highest filled and the lowest empty state are means over any states that are degenerate with them. Those within 0.3 eV can differ, since a flatter band nearby can outweigh that state.", "The rest of the states lies in shells that aren't named, such as most elements' outer s, or in no orbital, as between the atoms. Most metals' empty p shells aren't projected on, so their neighbours' counts and shares take in part of that weight.", "These states are calculated without spin–orbit coupling, which would split Se 4p and Sn 5p.", "The remaining notes are on the crystal's structure and ground state.", "The gap in r²SCAN+rVV10 is typically 20 to 30% too narrow, by our tests."], "values": {"filled_shells": {"Sn 5s": {"electrons_per_atom": 1.2, "centre_eV": -7.37, "lower_mark_eV": -13.1, "upper_mark_eV": -5.9}, "Sn 5p": {"electrons_per_atom": 2.1, "centre_eV": null, "lower_mark_eV": null, "upper_mark_eV": -1.8}, "Se 4p": {"electrons_per_atom": 4.8, "centre_eV": -1.75, "lower_mark_eV": -4.3, "upper_mark_eV": -0.4}}, "shares_within_0.3_eV_of_the_valence_band_top_percent": {"Se 4p": 97, "Sn 5p": 1, "the rest": 2}, "shares_within_0.3_eV_of_the_conduction_band_bottom_percent": {"Se 4p": 53, "Sn 5s": 34, "Sn 5p": 1, "the rest": 12}, "shares_of_the_highest_filled_state_percent": {"Se 4p": 98, "Sn 5p": 1, "the rest": 1}, "shares_of_the_lowest_empty_state_percent": {"Se 4p": 52, "Sn 5s": 34, "the rest": 14}}, "structure": {"cell": {"a": 6.74, "b": 11.65, "c": 7.379, "beta": 108.16}, "sites": [["Na", "4g", 0, 0.1653, 0], ["Mg", "2c", 0, 0, 0.5], ["Sn", "4h", 0, 0.3309, 0.5], ["Se", "4i", 0.266, 0, 0.2854], ["Se", "8j", 0.2428, 0.1699, 0.7209]], "relaxed_in": "r²SCAN+rVV10", "starting_structure": "a guess, made by putting other elements into another crystal's structure, and relaxing or resizing it with learned potentials"}, "ground_state": {"method": "r²SCAN+rVV10", "program": "our DFT code", "energy_above_hull_meV_per_atom": 4, "magnetic_order": "none"}, "notes_on_the_results": {"notes": ["Part of Sn 5p lies far down, among the s bands, which pull its lower mark down to −12.4 eV, and can pull its centre too, which comes out at −5.12 eV, so neither is given as a value."]}, "run_times": {"this_property": ["Our DFT code, r²SCAN+rVV10 single point with density of states (11 atoms, 100 k-points, 800-point k-mesh for the density of states): 35 s on 16 vCPUs (Intel Xeon)."]}}